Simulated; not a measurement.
{"material": "Im-3m Ta(100) on P-62m SrP(10-10)", "family": "metals on semiconductors and insulators", "design": {"substrate": "SrP", "film": "Ta", "fit": 1}, "method": "One abrupt interface between two stoichiometric slabs in vacuum, at 0 K, with the film strained to the substrate. Indices are on the axes of each space group's standard setting. Each crystal was relaxed beforehand in r²SCAN+rVV10 in VASP. The learned potential PET-MAD ranked its faces and endings, and with D3 chose the arrangement, and but for magnetic metals and some other magnets set the film's thinning and inner displacements and each slab's far face, which DFT holds as they are. r²SCAN+rVV10 in our DFT code (PAW, 480 eV, dipole correction) relaxed up to 6 Å on each side of the interface, and the same atoms of each slab alone, for up to three pairs of endings. The values are those of the pair with the highest work of separation less the cost of its two cuts, which is the potential's less what the bare slabs gain in DFT. Band edges are those of the unstrained bulk crystals in HSE06, plus any spin–orbit shift from r²SCAN in VASP, lined up by the atoms' potentials in each slab's middle, and followed to the interface along any field there.", "check_against_measurements": {"summary": "The barriers were compared with published measurements on 249 pairs, whatever face was measured and with a pair's two barriers related by its measured gap, and were 0.45 eV off for electrons and 0.53 for holes (root mean square), with the largest misses on wide gaps. Their differences between two substrates under one metal beat predicting none, though for electrons only narrowly without the gaps of over 5 eV, but those between two metals on one substrate didn't: they were 0.44 eV off against 0.38, though 70% of those measured at 0.2 eV or more had the right sign. The works were compared with those of 62 pairs, mostly from liquid drops on ceramics or glass and then raised by 28% (the median by which the solid metals' calculated surface energies exceed their liquids' measured surface tensions), and were 0.76 J/m² too high on average, most of all on nitrides, SiC and diamond, and their differences were worse than predicting none (1.04 against 0.54 J/m²). The dipole is unchecked. Where two metals' barriers were calculated to differ by 0.65 eV or more, the measured difference was typically a third of that, so a ranking of metals is the calculation's, and may not hold in real contacts. The 25 electron barriers that were calculated at 0.6 eV or less, with 1.5 eV or more for holes, were 0.5 eV too low on average. About a fifth of the library was added after this comparison: most of its magnets, ordered alloys and semimetals, every crystal of over 24 atoms, and those with Pr, Nd or a noble gas. Eleven electron barriers with those metals, seven of them Cr's, were then 0.77 eV off, or 0.43 without Cr on BN, which was 2.2 eV too low. Three more were stopped unfinished.", "properties": {"electron barrier": {"bar": "missed, with an error in a change of substrate of 0.63 eV, against a bar of 0.40 and 1.31 for predicting no change", "least_change_taken_as_resolved": "0.65 eV"}, "hole barrier": {"bar": "missed, with an error in a change of substrate of 0.80 eV, against a bar of 0.40 and 1.71 for predicting no change", "least_change_taken_as_resolved": "0.8 eV"}}, "failed": {"a barrier's change between two metals on one substrate": "an error of 0.44 eV, against a bar of 0.40 and 0.38 for predicting no change", "work of separation": "an error in a change of 1.04 J/m², against a bar of 0.45 and 0.54 for predicting no change"}}, "known_limit": "Against measurements of liquid metals on crystals with a gap, this method's works of separation did worse than predicting no change. They are those of ideal, clean faces, and can be many times the measured ones, above all on diamond, SiC and nitrides.", "warnings": ["Nothing tests how far the two crystals would react in time, or whether this interface could be grown. Other faces, endings or oxygen contents can give very different values."], "caution": "Some of these results are doubtful; see the notes after them.", "substrate": {"formula": "SrP", "space_group": "P-62m", "lattice_lengths_A": [8.055, 8.055, 6.027], "face": "(10-10)", "cells_in_the_ending": 1, "outer_planes_before_relaxing": "SrP₂, Sr at 0.4 Å, Sr₂P₂ at 2.5 Å", "on_the_relaxed_bare_face": "each element's outermost atom lies at a depth of 0.0 Å for Sr and 0.2 Å for P", "hse06_gap_eV": 1.14, "r2scan_rvv10_gap_without_spin_orbit_coupling_eV": 0.73, "spin_orbit_coupling_included": true, "bare_ionisation_energy_eV": 3.24, "bare_electron_affinity_eV": 2.1}, "film": {"formula": "Ta", "space_group": "Im-3m", "lattice_lengths_A": [3.294, 3.294, 3.294], "face": "(100)", "cells_in_the_ending": 1, "outer_planes_before_relaxing": "Ta, Ta at 1.6 Å", "note": "The lattice lengths are the unstrained crystal's, and the bare levels the strained film's.", "bare_work_function_eV": 3.98}, "fit": "9 cells of Ta(100) on 2 of SrP(10-10), with [031] along [1-213], in 97.1 Å² and 159 atoms; the film is strained by +3.1% and −3.6% in the plane and +0.7% along its normal", "values": {"electron_barrier_eV": 0.26, "hole_barrier_eV": 0.88, "work_of_separation_J_per_m2": 2.25, "shortest_distance_across_A": 2.43, "interface_dipole_eV": 1.61}, "standard_errors": {}, "definitions": {"electron_barrier_eV": "The substrate's conduction edge less the Fermi level.", "hole_barrier_eV": "The Fermi level less the substrate's valence edge.", "work_of_separation_J_per_m2": "The energy to part the interface into two relaxed slabs, with the film still strained.", "shortest_distance_across_A": "The shortest distance between an atom of the substrate and one of the film.", "interface_dipole_eV": "How far joining raises the film's levels against the substrate's, from where a common vacuum level puts them."}, "search": ["the learned potential PET-MAD, with D3's dispersion, relaxed 32 placings, and has a work of separation of 2.36 J/m² for this one", "SrP ends, before relaxing and in one cell of its face, in SrP₂, Sr at 0.4 Å, Sr₂P₂ at 2.5 Å"], "other_endings": [], "bonding": "shortest distance across 2.43 Å (Ta–P, the film's atom first); contacts within 1.17 times their covalent radii and 0.7 Å of both atoms' shortest: Ta–P 14.4 per nm² at 2.43–2.99 Å, Ta–Sr 8.2 per nm² at 3.06–3.87 Å", "structure": {"cell_A": [[6.027, 8.055, 0.0], [-6.027, 8.055, 0.0], [0.0, 0.0, 51.2]], "symbols": "Sr P P Sr Sr Sr P P Sr P P Sr Sr P P Sr Sr Sr P P Sr P P Sr Sr P P Sr Sr Sr P P Sr P P Sr Sr P P Sr Sr Sr P P Sr P P Sr Sr P P Sr Sr Sr P P Sr P P Sr Sr P P Sr Sr Sr P P Sr P P Sr Sr P P Sr Sr Sr P P Sr P P Sr Sr P P Sr Sr Sr P P Sr P P Sr Ta Ta Ta Ta Ta Ta Ta Ta Ta Ta Ta Ta Ta Ta Ta Ta Ta Ta Ta Ta Ta Ta Ta Ta Ta Ta Ta Ta Ta Ta Ta Ta Ta Ta Ta Ta Ta Ta Ta Ta Ta Ta Ta Ta Ta Ta Ta Ta Ta Ta Ta Ta Ta Ta Ta Ta Ta Ta Ta Ta Ta Ta Ta", "substrate_atoms": 96, "positions_from_the_learned_potential_A": [[3.01, 5.83, 6.81], [4.91, 8.03, 7.0], [1.12, 8.03, 7.0], [0.0, 2.64, 7.09], [-0.0, 6.46, 9.28], [-3.01, 9.17, 9.2], [-1.88, 12.08, 9.12], [1.88, 4.03, 9.12], [-0.0, 2.8, 11.34], [-1.15, 8.05, 11.54], [-4.87, 8.05, 11.54], [3.01, 5.48, 11.73], [-3.01, 9.51, 13.68], [-1.15, 12.08, 13.87], [1.15, 4.03, 13.87], [0.0, 6.83, 14.07], [0.0, 2.45, 16.19], [3.01, 5.15, 16.19], [4.14, 8.05, 16.19], [1.89, 8.05, 16.19], [0.0, 6.83, 18.32], [-1.15, 12.08, 18.52], [1.15, 4.03, 18.52], [-3.01, 9.51, 18.71], [3.01, 5.48, 20.65], [4.87, 8.05, 20.84], [1.15, 8.05, 20.84], [0.0, 2.8, 21.04], [-0.0, 6.48, 23.17], [-3.01, 9.18, 23.17], [-1.89, 12.08, 23.17], [1.89, 4.03, 23.17], [0.0, 2.8, 25.29], [-1.15, 8.05, 25.49], [-4.87, 8.05, 25.49], [3.01, 5.48, 25.68], [-3.01, 9.51, 27.63], [-1.15, 12.08, 27.82], [1.15, 4.03, 27.82], [0.01, 6.8, 27.94], [-0.03, 2.61, 30.31], [3.12, 5.15, 30.23], [-1.89, 8.03, 29.96], [-4.18, 8.12, 30.01], [-0.08, 6.83, 32.15], [-0.98, 11.78, 32.63], [1.57, 4.19, 33.46], [-2.9, 9.44, 32.39], [-3.01, 5.83, 6.81], [-1.12, 8.03, 7.0], [-4.91, 8.03, 7.0], [0.0, 10.7, 7.09], [-0.0, 14.52, 9.28], [3.01, 9.17, 9.2], [-1.88, 4.02, 9.12], [1.88, 12.08, 9.12], [0.0, 10.86, 11.34], [4.87, 8.05, 11.54], [1.15, 8.05, 11.54], [-3.01, 5.48, 11.73], [3.01, 9.51, 13.68], [-1.15, 4.03, 13.87], [1.15, 12.08, 13.87], [-0.0, 14.88, 14.07], [-0.0, 10.51, 16.19], [-3.01, 5.15, 16.19], [-1.89, 8.05, 16.19], [-4.14, 8.05, 16.19], [-0.0, 14.88, 18.32], [-1.15, 4.03, 18.52], [1.15, 12.08, 18.52], [3.01, 9.51, 18.71], [-3.01, 5.48, 20.65], [-1.15, 8.05, 20.84], [-4.87, 8.05, 20.84], [-0.0, 10.86, 21.04], [-0.0, 14.54, 23.17], [3.01, 9.18, 23.17], [-1.89, 4.03, 23.17], [1.89, 12.08, 23.17], [-0.0, 10.86, 25.29], [4.87, 8.05, 25.49], [1.15, 8.05, 25.49], [-3.01, 5.48, 25.68], [3.01, 9.51, 27.63], [-1.15, 4.03, 27.82], [1.15, 12.08, 27.82], [-0.0, 14.87, 27.93], [0.05, 10.44, 30.1], [-3.11, 5.24, 30.01], [4.2, 8.02, 30.01], [1.92, 7.94, 30.01], [0.08, 14.94, 32.12], [-2.16, 4.72, 32.76], [1.26, 11.88, 32.55], [3.05, 9.36, 32.38], [0.54, 13.61, 44.39], [-3.14, 5.1, 42.94], [0.55, 13.61, 41.27], [-3.13, 5.11, 39.59], [0.52, 13.64, 38.02], [-3.12, 5.12, 36.49], [0.47, 13.26, 34.66], [-2.8, 7.34, 44.39], [-0.46, 6.89, 42.94], [-2.8, 7.34, 41.27], [-0.45, 6.9, 39.59], [-2.77, 7.39, 37.9], [-0.44, 7.01, 36.02], [-2.9, 6.73, 34.51], [-0.13, 9.13, 44.39], [2.22, 8.68, 42.94], [-0.12, 9.13, 41.27], [2.23, 8.68, 39.59], [-0.14, 9.09, 37.9], [2.2, 8.79, 36.11], [0.01, 9.8, 34.39], [2.55, 10.92, 44.39], [-1.13, 2.42, 42.94], [2.56, 10.92, 41.27], [-1.12, 2.42, 39.59], [2.58, 10.87, 37.99], [-1.15, 2.42, 36.3], [2.6, 11.34, 34.67], [-0.79, 4.66, 44.39], [1.55, 4.21, 42.94], [-0.79, 4.66, 41.27], [1.56, 4.21, 39.59], [-0.71, 4.69, 37.94], [1.55, 4.21, 36.33], [-0.68, 4.61, 34.69], [1.88, 6.45, 44.39], [4.23, 6.0, 42.94], [1.89, 6.45, 41.27], [4.23, 6.0, 39.59], [1.87, 6.51, 37.89], [4.24, 5.97, 36.35], [2.07, 6.4, 34.72], [4.56, 8.24, 44.39], [-5.15, 7.79, 42.94], [4.57, 8.24, 41.27], [-5.14, 7.79, 39.59], [4.57, 8.23, 37.94], [-5.09, 7.69, 36.18], [4.64, 8.14, 34.89], [1.21, 1.97, 44.39], [-2.47, 9.58, 42.94], [1.22, 1.97, 41.27], [-2.46, 9.58, 39.59], [1.23, 1.93, 37.9], [-2.46, 9.47, 36.05], [1.01, 2.01, 34.73], [-2.13, 11.82, 44.39], [0.21, 11.37, 42.94], [-2.13, 11.82, 41.27], [0.22, 11.37, 39.59], [-2.2, 11.77, 37.94], [0.19, 11.37, 36.45], [-2.22, 11.85, 34.75]], "relaxed_positions_A": [[3.01, 5.83, 6.81], [4.91, 8.03, 7.0], [1.12, 8.03, 7.0], [0.0, 2.64, 7.09], [-0.0, 6.46, 9.28], [-3.01, 9.17, 9.2], [-1.88, 12.08, 9.12], [1.88, 4.03, 9.12], [0.0, 2.8, 11.34], [-1.15, 8.05, 11.54], [-4.87, 8.05, 11.54], [3.01, 5.48, 11.73], [-3.01, 9.51, 13.68], [-1.15, 12.08, 13.87], [1.15, 4.03, 13.87], [0.0, 6.83, 14.07], [0.0, 2.45, 16.19], [3.01, 5.15, 16.19], [4.14, 8.05, 16.19], [1.89, 8.05, 16.19], [0.0, 6.83, 18.32], [-1.15, 12.08, 18.52], [1.15, 4.03, 18.52], [-3.01, 9.51, 18.71], [3.01, 5.48, 20.65], [4.87, 8.05, 20.84], [1.15, 8.05, 20.84], [0.0, 2.8, 21.04], [0.0, 6.48, 23.17], [-3.01, 9.18, 23.17], [-1.89, 12.08, 23.17], [1.89, 4.03, 23.17], [0.0, 2.8, 25.29], [-1.15, 8.05, 25.49], [-4.87, 8.05, 25.49], [3.01, 5.48, 25.68], [-3.01, 9.51, 27.63], [-1.15, 12.08, 27.82], [1.15, 4.03, 27.82], [0.01, 6.81, 27.97], [-0.05, 2.61, 30.35], [3.12, 5.14, 30.24], [-1.9, 8.04, 29.98], [-4.17, 8.14, 30.03], [-0.07, 6.89, 32.25], [-0.95, 11.81, 32.64], [1.6, 4.17, 33.55], [-2.9, 9.42, 32.45], [-3.01, 5.83, 6.81], [-1.12, 8.03, 7.0], [-4.91, 8.03, 7.0], [0.0, 10.7, 7.09], [-0.0, 14.52, 9.28], [3.01, 9.17, 9.2], [-1.88, 4.02, 9.12], [1.88, 12.08, 9.12], [0.0, 10.86, 11.34], [4.87, 8.05, 11.54], [1.15, 8.05, 11.54], [-3.01, 5.48, 11.73], [3.01, 9.51, 13.68], [-1.15, 4.03, 13.87], [1.15, 12.08, 13.87], [0.0, 14.88, 14.07], [0.0, 10.51, 16.19], [-3.01, 5.15, 16.19], [-1.89, 8.05, 16.19], [-4.14, 8.05, 16.19], [0.0, 14.88, 18.32], [-1.15, 4.03, 18.52], [1.15, 12.08, 18.52], [3.01, 9.51, 18.71], [-3.01, 5.48, 20.65], [-1.15, 8.05, 20.84], [-4.87, 8.05, 20.84], [0.0, 10.86, 21.04], [0.0, 14.54, 23.17], [3.01, 9.18, 23.17], [-1.89, 4.03, 23.17], [1.89, 12.08, 23.17], [0.0, 10.86, 25.29], [4.87, 8.05, 25.49], [1.15, 8.05, 25.49], [-3.01, 5.48, 25.68], [3.01, 9.51, 27.63], [-1.15, 4.03, 27.82], [1.15, 12.08, 27.82], [0.0, 14.88, 27.95], [0.06, 10.43, 30.13], [-3.1, 5.26, 30.02], [4.18, 8.02, 30.0], [1.92, 7.93, 30.02], [0.05, 14.97, 32.14], [-2.05, 4.6, 32.71], [1.31, 11.96, 32.56], [3.05, 9.38, 32.35], [0.55, 13.58, 44.46], [-3.13, 5.07, 43.0], [0.55, 13.58, 41.33], [-3.13, 5.07, 39.65], [0.53, 13.62, 38.08], [-3.1, 5.09, 36.52], [0.53, 13.2, 34.69], [-2.8, 7.31, 44.46], [-0.46, 6.86, 43.0], [-2.8, 7.31, 41.33], [-0.45, 6.86, 39.65], [-2.76, 7.36, 37.96], [-0.43, 7.0, 36.11], [-2.87, 6.66, 34.52], [-0.12, 9.1, 44.46], [2.22, 8.65, 43.0], [-0.12, 9.1, 41.33], [2.23, 8.65, 39.65], [-0.13, 9.06, 37.97], [2.18, 8.75, 36.22], [0.06, 9.91, 34.34], [2.56, 10.89, 44.46], [-1.13, 2.39, 43.0], [2.56, 10.89, 41.33], [-1.12, 2.39, 39.65], [2.59, 10.85, 38.06], [-1.16, 2.39, 36.41], [2.6, 11.31, 34.69], [-0.79, 4.63, 44.46], [1.55, 4.18, 43.0], [-0.79, 4.63, 41.33], [1.56, 4.18, 39.65], [-0.7, 4.66, 37.99], [1.57, 4.19, 36.39], [-0.69, 4.56, 34.72], [1.89, 6.42, 44.46], [4.23, 5.97, 43.0], [1.89, 6.42, 41.33], [4.24, 5.97, 39.65], [1.87, 6.44, 37.96], [4.29, 5.97, 36.43], [2.12, 6.41, 34.81], [4.56, 8.21, 44.46], [-5.14, 7.76, 43.0], [4.57, 8.21, 41.33], [-5.14, 7.76, 39.65], [4.57, 8.21, 38.02], [-5.07, 7.68, 36.25], [4.61, 8.18, 34.94], [1.22, 1.94, 44.46], [-2.47, 9.55, 43.0], [1.22, 1.94, 41.33], [-2.46, 9.55, 39.65], [1.25, 1.92, 37.96], [-2.47, 9.41, 36.13], [1.0, 1.96, 34.83], [-2.13, 11.79, 44.46], [0.21, 11.34, 43.0], [-2.13, 11.79, 41.33], [0.22, 11.34, 39.65], [-2.2, 11.75, 37.99], [0.2, 11.33, 36.5], [-2.17, 11.85, 34.78]], "largest_force_eV_per_A": 0.015}, "notes_on_the_results": {"warnings": ["Alone, the slab of SrP has states deep in its gap, as a face that isn't fully reconstructed does. Its bare levels, the dipole and the work may therefore be far from a real surface's, and so may the line-up where the crystals hardly bond.", "The crystals have begun to react or mix, and the values include that. These atoms have lost at least half of their shortest bonds to their own crystal, and are bonded to the other: 1 P of SrP (from P to Ta)."]}, "run_times": ["structure search with the learned potential PET-MAD and D3 (159 atoms): 259 s on 16 vCPUs (AMD EPYC).", "r²SCAN+rVV10 potentials and edges of a bulk crystal in our DFT code (12 atoms): 7 s on 16 vCPUs (AMD EPYC).", "HSE06 band edges of a bulk crystal in our DFT code (12 atoms): 15 s on 16 vCPUs (AMD EPYC).", "r²SCAN+rVV10 relaxation of a slab in our DFT code, 3 runs (63 to 159 atoms): 51 to 1,247 s each on 16 vCPUs (Intel Xeon).", "r²SCAN+rVV10 single point of a slab in our DFT code (159 atoms): 229 s on 60 vCPUs (AMD EPYC).", "r²SCAN+rVV10 single point of a slab in our DFT code, 2 runs (63 to 96 atoms): 96 to 183 s each on 16 vCPUs (Intel Xeon)."]}